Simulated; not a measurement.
{"material": "Fd-3m HfMo₂(110) on Pnma YScO₃(100)", "family": "metals on semiconductors and insulators", "design": {"substrate": "YScO3", "film": "HfMo2", "fit": 1}, "method": "One abrupt interface between two stoichiometric slabs in vacuum, at 0 K, with the film strained to the substrate. Each crystal was relaxed beforehand in r²SCAN+rVV10 in VASP. The learned potential PET-MAD ranked its faces and endings, and with D3 chose the arrangement, and but for a ferromagnet set the film's thinning and inner displacements and each slab's far face, which DFT holds as they are. r²SCAN+rVV10 in our DFT code (PAW, 480 eV, dipole correction) relaxed up to 6 Å on each side of the interface, and the same atoms of each slab alone, for up to three pairs of endings. The values are those of the pair with the highest work of separation less what its two cuts cost in the potential. Band edges are those of the unstrained bulk crystals in HSE06, plus any spin–orbit shift from r²SCAN in VASP, lined up by the atoms' potentials in each slab's middle, and followed to the interface along any field there.", "check_against_measurements": {"summary": "The barriers were compared with published measurements on 249 pairs, whatever face was measured and with a pair's two barriers related by its measured gap, and were 0.45 eV off for electrons and 0.53 for holes (root mean square), with the largest misses on wide gaps. Their differences between two substrates under one metal beat predicting none, though for electrons only narrowly without the gaps of over 5 eV, but those between two metals on one substrate didn't: they were 0.44 eV off against 0.38, though 70% of those measured at 0.2 eV or more had the right sign. The works were compared with those of 62 pairs, mostly from liquid drops on ceramics or glass and then raised by 28% (the median by which the solid metals' calculated surface energies exceed their liquids' measured surface tensions), and were 0.76 J/m² too high on average, most of all on nitrides, SiC and diamond, and their differences were worse than predicting none (1.04 against 0.54 J/m²). The dipole is unchecked. Where two metals' barriers were calculated to differ by 0.65 eV or more, the measured difference was typically a third of that, so a ranking of metals is the calculation's, and may not hold in real contacts. The 25 electron barriers that were calculated at 0.6 eV or less, with 1.5 eV or more for holes, were 0.5 eV too low on average. About a fifth of the library was added after this comparison: most of its magnets, ordered alloys and semimetals, every crystal of over 24 atoms, and those with Pr, Nd or a noble gas. Eleven electron barriers with those metals, seven of them Cr's, were then 0.77 eV off, or 0.43 without Cr on BN, which was 2.2 eV too low. Three more were stopped unfinished.", "properties": {"electron barrier": {"bar": "missed, with an error in a change of substrate of 0.63 eV, against a bar of 0.40 and 1.31 for predicting no change", "least_change_taken_as_resolved": "0.65 eV"}, "hole barrier": {"bar": "missed, with an error in a change of substrate of 0.80 eV, against a bar of 0.40 and 1.71 for predicting no change", "least_change_taken_as_resolved": "0.8 eV"}}, "failed": {"a barrier's change between two metals on one substrate": "an error of 0.44 eV, against a bar of 0.40 and 0.38 for predicting no change", "work of separation": "an error in a change of 1.04 J/m², against a bar of 0.45 and 0.54 for predicting no change"}}, "known_limit": "Against measurements of liquid metals on crystals with a gap, this method's works of separation did worse than predicting no change. They are those of ideal, clean faces, and can be many times the measured ones, above all on diamond, SiC and nitrides. Where a line on other endings gives only their values, their warnings weren't printed. Such an ending may have a field, charge in its bands, next to no gap or rearranged atoms, as about half of those in a test of junctions did.", "warnings": ["Nothing tests whether the two crystals would react, or whether this interface could be grown. Other faces, endings or oxygen contents can give very different values."], "substrate": {"formula": "YScO3", "space_group": "Pnma", "lattice_lengths_A": [5.715, 7.888, 5.417], "face": "(100)", "cells_in_the_ending": 1, "outer_planes_before_relaxing": "O₂, YO at 0.8 Å, Sc₂ at 1.1 Å, YO at 1.4 Å", "hse06_gap_eV": 6.3, "spin_orbit_coupling_included": true, "bare_ionisation_energy_eV": 7.09, "bare_electron_affinity_eV": 0.79}, "film": {"formula": "HfMo2", "space_group": "Fd-3m", "lattice_lengths_A": [7.535, 7.535, 7.535], "face": "(110)", "cells_in_the_ending": 1, "outer_planes_before_relaxing": "Hf₂Mo₂, Mo₂ at 1.3 Å, Hf₂Mo₂ at 2.7 Å", "bare_work_function_eV": 3.99}, "fit": "1 cell of HfMo₂(110) on 1 of YScO₃(100), with [1-10] along [001], in 42.7 Å² and 100 atoms; the film is strained by +4.7% and +1.7% in the plane and −3.0% along its normal", "values": {"electron_barrier_eV": 1.97, "hole_barrier_eV": 4.34, "work_of_separation_J_per_m2": 2.51, "shortest_distance_across_A": 2.01, "interface_dipole_eV": 1.23}, "standard_errors": {}, "definitions": {"electron_barrier_eV": "The substrate's conduction edge less the Fermi level.", "hole_barrier_eV": "The Fermi level less the substrate's valence edge.", "work_of_separation_J_per_m2": "The energy to part the interface into two relaxed slabs, with the film still strained.", "shortest_distance_across_A": "The shortest distance between an atom of the substrate and one of the film.", "interface_dipole_eV": "How far joining raises the film's levels against the substrate's, from where a common vacuum level puts them."}, "search": ["the learned potential PET-MAD, with D3's dispersion, relaxed 30 placings of 3 pairs of endings, and has a work of separation of 2.63 J/m² for this one", "YScO₃ ends, before relaxing and in one cell of its face, in O₂, YO at 0.8 Å, Sc₂ at 1.1 Å, YO at 1.4 Å", "HfMo₂ ends, before relaxing and in one cell of its face, in Hf₂Mo₂, Mo₂ at 1.3 Å, Hf₂Mo₂ at 2.7 Å"], "other_endings": ["in the same DFT with HfMo₂ ending in Mo, Hf₂Mo₂ at 1.3 Å, Mo₂ at 2.7 Å, which ranks 0.31 J/m² behind: electron barrier 1.76 eV, hole barrier 4.54 eV, dipole +1.56 eV and work of separation 2.22 J/m²", "in the same DFT with HfMo₂ ending in Mo₂, Hf₂Mo₂ at 1.3 Å, Mo₂ at 2.7 Å, which ranks 0.51 J/m² behind: electron barrier 1.90 eV, hole barrier 4.41 eV, dipole +1.20 eV and work of separation 2.00 J/m²"], "bonding": "shortest distance across 2.01 Å (Hf–O, the film's atom first); contacts within 1.17 times their covalent radii and 0.7 Å of both atoms' shortest: Hf–O 4.7 per nm² at 2.01–2.13 Å, Mo–O 2.3 per nm² at 2.24 Å, Mo–Y 2.3 per nm² at 3.16 Å, Mo–Sc 2.3 per nm² at 3.29 Å", "structure": {"cell_A": [[5.417, 0.0, 0.0], [0.0, 7.888, 0.0], [0.0, 0.0, 46.08]], "symbols": "O O Y O Sc Sc O Y O O O O Y O Sc Sc O Y O O O O Y O Sc Sc O Y O O O O Y O Sc Sc O Y O O O O Y O Sc Sc O Y O O O O Y O Sc Sc O Y O O O O Y O Sc Sc O Y O O Mo Mo Hf Hf Mo Mo Mo Mo Hf Hf Mo Mo Mo Mo Hf Hf Mo Mo Mo Mo Hf Hf Mo Mo Mo Mo Hf Hf Mo Mo", "substrate_atoms": 70, "positions_from_the_learned_potential_A": [[3.43, 3.81, 7.07], [3.43, 0.14, 7.07], [2.8, 5.92, 7.74], [0.57, 1.97, 7.51], [5.25, 0.12, 7.92], [5.25, 3.83, 7.92], [4.91, 5.92, 8.08], [2.65, 1.98, 8.08], [1.57, 4.49, 9.02], [1.57, 7.35, 9.02], [4.4, 3.44, 9.67], [4.4, 0.51, 9.67], [0.15, 5.92, 10.34], [1.99, 1.97, 10.34], [2.67, 0.02, 10.71], [2.67, 3.92, 10.71], [3.39, 5.92, 10.95], [5.3, 1.97, 11.1], [1.04, 4.48, 11.85], [1.05, 7.35, 11.85], [3.73, 3.41, 12.46], [3.73, 0.53, 12.46], [2.61, 5.92, 13.2], [0.7, 1.97, 13.24], [0.0, 0.0, 13.56], [0.0, 3.94, 13.56], [4.71, 5.92, 13.89], [2.81, 1.97, 13.93], [1.68, 4.48, 14.67], [1.68, 7.36, 14.67], [4.39, 3.41, 15.32], [4.39, 0.53, 15.32], [0.1, 5.92, 16.06], [2.01, 1.97, 16.1], [2.71, 0.0, 16.42], [2.71, 3.94, 16.42], [3.41, 5.92, 16.75], [5.31, 1.97, 16.79], [1.03, 4.48, 17.52], [1.03, 7.36, 17.52], [3.73, 3.41, 18.18], [3.73, 0.53, 18.18], [2.61, 5.92, 18.92], [0.7, 1.97, 18.95], [0.0, 0.0, 19.28], [0.0, 3.94, 19.28], [4.71, 5.92, 19.61], [2.81, 1.97, 19.64], [1.68, 4.48, 20.38], [1.68, 7.36, 20.38], [4.39, 3.44, 21.03], [4.38, 0.53, 21.02], [0.12, 5.9, 21.76], [2.05, 1.97, 21.89], [2.72, 7.85, 22.08], [2.73, 3.97, 22.13], [3.44, 5.91, 22.51], [5.3, 1.98, 22.43], [1.07, 4.52, 23.31], [1.06, 7.31, 23.26], [3.86, 3.42, 23.82], [3.79, 0.42, 23.83], [2.62, 6.01, 24.63], [0.56, 1.97, 24.57], [0.0, 7.88, 25.0], [0.04, 3.9, 25.03], [4.78, 5.86, 25.58], [2.68, 1.92, 25.01], [2.01, 4.18, 25.82], [1.84, 7.77, 25.86], [2.46, 6.93, 39.01], [5.16, 2.92, 39.01], [2.45, 3.96, 37.85], [5.16, 5.9, 37.86], [1.1, 0.98, 37.95], [3.81, 0.98, 37.95], [5.16, 2.99, 36.64], [2.45, 6.87, 36.64], [5.15, 0.01, 35.36], [2.44, 1.96, 35.36], [3.8, 4.93, 35.33], [1.09, 4.93, 35.33], [2.44, 6.9, 34.06], [5.15, 2.96, 34.06], [2.44, 3.94, 32.77], [5.15, 5.91, 32.77], [1.09, 0.98, 32.77], [3.8, 0.98, 32.77], [5.15, 2.96, 31.47], [2.44, 6.88, 31.51], [5.16, 0.01, 30.24], [2.45, 1.92, 30.22], [3.78, 4.92, 30.21], [1.06, 4.89, 30.18], [2.43, 6.85, 28.93], [5.14, 2.93, 28.79], [2.4, 3.83, 27.76], [5.04, 5.96, 27.7], [1.17, 0.74, 27.7], [3.99, 0.98, 27.79]], "relaxed_positions_A": [[3.43, 3.81, 7.07], [3.43, 0.14, 7.07], [2.8, 5.92, 7.74], [0.57, 1.97, 7.51], [5.25, 0.12, 7.92], [5.25, 3.83, 7.92], [4.91, 5.92, 8.08], [2.65, 1.98, 8.08], [1.57, 4.49, 9.02], [1.57, 7.35, 9.02], [4.4, 3.44, 9.67], [4.4, 0.51, 9.67], [0.15, 5.92, 10.34], [1.99, 1.97, 10.34], [2.67, 0.02, 10.71], [2.67, 3.92, 10.71], [3.39, 5.92, 10.95], [5.3, 1.97, 11.1], [1.04, 4.48, 11.85], [1.05, 7.35, 11.85], [3.73, 3.41, 12.46], [3.73, 0.53, 12.46], [2.61, 5.92, 13.2], [0.7, 1.97, 13.24], [0.0, 0.0, 13.56], [0.0, 3.94, 13.56], [4.71, 5.92, 13.89], [2.81, 1.97, 13.93], [1.68, 4.48, 14.67], [1.68, 7.36, 14.67], [4.39, 3.41, 15.32], [4.39, 0.53, 15.32], [0.1, 5.92, 16.06], [2.01, 1.97, 16.1], [2.71, 0.0, 16.42], [2.71, 3.94, 16.42], [3.41, 5.92, 16.75], [5.31, 1.97, 16.79], [1.03, 4.48, 17.52], [1.03, 7.36, 17.52], [3.73, 3.41, 18.18], [3.73, 0.53, 18.18], [2.61, 5.92, 18.92], [0.7, 1.97, 18.95], [0.0, 0.0, 19.28], [0.0, 3.94, 19.28], [4.71, 5.92, 19.61], [2.81, 1.97, 19.64], [1.68, 4.48, 20.38], [1.68, 7.36, 20.38], [4.38, 3.43, 21.01], [4.37, 0.54, 20.99], [0.13, 5.9, 21.78], [2.04, 1.97, 21.87], [2.72, 7.86, 22.11], [2.73, 3.97, 22.15], [3.45, 5.91, 22.5], [5.29, 1.97, 22.46], [1.06, 4.51, 23.28], [1.06, 7.32, 23.24], [3.87, 3.42, 23.82], [3.83, 0.45, 23.8], [2.65, 6.02, 24.65], [0.6, 1.98, 24.57], [0.04, 7.9, 25.03], [0.07, 3.9, 25.04], [4.79, 5.87, 25.59], [2.71, 1.92, 25.06], [1.99, 4.21, 25.84], [1.9, 7.79, 25.81], [2.42, 6.91, 39.05], [5.13, 2.89, 39.04], [2.41, 3.93, 37.89], [5.12, 5.88, 37.89], [1.06, 0.96, 37.98], [3.77, 0.96, 37.98], [5.12, 2.96, 36.68], [2.41, 6.84, 36.68], [5.12, -0.01, 35.4], [2.41, 1.94, 35.39], [3.76, 4.9, 35.36], [1.06, 4.9, 35.36], [2.4, 6.88, 34.09], [5.12, 2.93, 34.09], [2.41, 3.92, 32.8], [5.11, 5.88, 32.8], [1.05, 0.96, 32.8], [3.76, 0.96, 32.8], [5.1, 2.93, 31.5], [2.41, 6.86, 31.52], [5.1, -0.01, 30.24], [2.4, 1.92, 30.24], [3.74, 4.92, 30.22], [1.02, 4.86, 30.21], [2.39, 6.87, 28.94], [5.13, 2.9, 28.83], [2.37, 3.85, 27.78], [5.04, 5.92, 27.7], [1.15, 0.74, 27.75], [3.95, 0.96, 27.8]], "largest_force_eV_per_A": 0.049}, "run_times": ["structure search with the learned potential PET-MAD and D3 (100 atoms): 244 s on 16 vCPUs (AMD EPYC).", "r²SCAN+rVV10 potentials and edges of a bulk crystal in our DFT code (20 atoms): 13 s on 16 vCPUs (AMD EPYC).", "HSE06 band edges of a bulk crystal in our DFT code (20 atoms): 14 s on 60 vCPUs (AMD EPYC).", "r²SCAN+rVV10 relaxation of a slab in our DFT code, 7 runs (30 to 100 atoms): 40 to 417 s each on 16 vCPUs (AMD EPYC, Intel Xeon).", "r²SCAN+rVV10 single point of a slab in our DFT code, 7 runs (30 to 100 atoms): 29 to 224 s each on 16 vCPUs (AMD EPYC, Intel Xeon)."]}